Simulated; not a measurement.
{"formula": "GdCrOSe2", "space_group": "C2/m", "property": "altermagnetism and spin splitting", "method": {"name": "r²SCAN", "program": "dft", "known_error": "Its classing of a given order agreed with a second analysis for all 137 antiferromagnets in our tests, so it is as sure as the calculated order and structure."}, "notes": ["The remaining notes are on the crystal's structure and ground state.", "r²SCAN can give a metal moments that are too large, or that the real one lacks, and can choose the wrong order."], "caution": "The crystal's structure or ground state is in some doubt; see the notes after the results.", "structure": {"cell": {"a": 11.612, "b": 3.782, "c": 8.149, "beta": 91.19}, "sites": [["Gd", "4i", 0.2278, 0, 0.3087], ["Cr", "2a", 0, 0, 0], ["Cr", "2d", 0, 0.5, 0.5], ["O", "4i", 0.3334, 0, 0.5581], ["Se", "4i", 0.05, 0, 0.7004], ["Se", "4i", 0.3573, 0, 0.9681]], "relaxed_in": "r²SCAN", "starting_structure": "a guess, made by putting other elements into another crystal's structure, and relaxing or resizing it with learned potentials"}, "values": {"is_altermagnet": false, "largest_spin_moment_within_a_sphere_μB": 6.87}, "ground_state": {"method": "r²SCAN", "program": "dft", "energy_above_hull_meV_per_atom": 9, "magnetic_order": "antiferromagnetic"}, "notes_on_the_results": {"notes": ["In the calculated order, Cr spins are parallel out to 4.49 Å, and opposed in all of the Cr1–Cr1 pairs at 6.11 Å and in all of the Cr2–Cr2 pairs at 6.11 Å. In the calculated order, Gd spins are opposed in all of the Gd–Gd pairs at 3.67 Å and in none at 3.78 Å. An element's sites are numbered as they come in the structure. The real crystal's pattern can be another.", "It isn't an altermagnet, since a translation takes one spin's atoms to the other's, which makes the two spins' bands the same at every k-point. None of the orders that were searched is one.", "The remaining notes are on the crystal's structure and ground state.", "The ground state's bands, in r²SCAN, touch or overlap only slightly, and that functional can close a real gap."]}}